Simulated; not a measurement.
{"series": "Diffusion of Cr along interfaces of Cu (fcc)", "what_changes": "the liner or cap", "about": "These values are gathered from the members' own records, and the series may have further members that aren't given here. A pair of members is compared in the methods that have both. The methods disagree on it if two put it in opposite orders, each by more than any stated margin, and it's otherwise too close to tell if one is within that margin. Signs are counted likewise. A percentage is null where the mean size is within the margin. Agreement between methods doesn't show that they're right.", "quantities": [{"quantity": "activation energy in the easiest direction, in eV", "methods_and_checks": ["r²SCAN forms and saddles in the DFT code, from a learned potential's search, with the other methods as single points on those structures, scaled to their own lattices. They're at 0 K, with one defect in a small periodic cell. Each activation energy counts from the lowest state in its own cell, so an interface that binds the mover can have a higher one than the crystal and still carry more. H, B, C, N and O were made to travel only as interstitials. Guests weren't tried inside the liner or cap. This sort missed its lab check, of activation energies along wires' interfaces. Differences between liners or caps were off by 0.39 eV, or 128% of their measured size. Real liners and caps are often amorphous, and ours are crystals."], "members": [{"member": "coincidence interface of Cu(111) with N-terminated TiN(111)", "note": "For Cr on a site, at the interface: in its lowest form the two sides have sheared by 0.5 Å, which one defect couldn't do to a wide interface, so its energy depends on the cell's coverage. For Cr in place of Cu, with one Cu vacancy, at the interface: in its lowest form the two sides have sheared by 0.5 Å, which one defect couldn't do to a wide interface, so its energy depends on the cell's coverage.", "r²SCAN": 1.32, "PBEsol": 1.83, "RPBE": 1.29}, {"member": "coincidence interface of Cu(111) with N-terminated WC-type TaN(0001)", "note": "For Cr on a site, at the interface: in its lowest form the two sides have sheared by 0.4 Å, which one defect couldn't do to a wide interface, so its energy depends on the cell's coverage. For Cr in place of Cu, with one Cu vacancy, at the interface: in its lowest form the two sides have sheared by 0.4 Å, which one defect couldn't do to a wide interface, so its energy depends on the cell's coverage.", "r²SCAN": 1.34, "PBEsol": 1.74, "RPBE": 1.33}, {"member": "coincidence interface of Cu(111) with Ru(0001)", "note": "This cell has three times the area of our usual one for this interface, in which a defect can join its own image, so other movers' values in that one aren't strictly comparable.", "r²SCAN": 1.62, "PBEsol": 1.83, "RPBE": 1.52}, {"member": "coincidence interface of Cu(111) with Si-terminated 3C-SiC(111)", "r²SCAN": 2.03, "PBEsol": 2.43, "RPBE": 1.8}, {"member": "coincidence interface of Cu(111) with Ta-terminated WC-type TaN(0001)", "r²SCAN": 1.29, "PBEsol": 1.59, "RPBE": 1.21}, {"member": "coincidence interface of Cu(111) with Ti-terminated TiN(111)", "note": "For Cr as an interstitial, or on a site beside an interstitial Cu atom, at the interface: at its highest point in either direction the two sides have sheared by 0.4 Å, which one defect couldn't do to a wide interface, so that barrier may depend on the cell's width.", "r²SCAN": 1.51, "PBEsol": 1.76, "RPBE": 1.37}, {"member": "coincidence interface of Cu(111) with bcc Ta(110)", "note": "For Cr in place of Cu, with one Cu vacancy, at the interface: at its highest point in either direction the two sides have sheared by 0.5 Å, which one defect couldn't do to a wide interface, so that barrier may depend on the cell's width. For Cr as an interstitial, or on a site beside an interstitial Cu atom, at the interface: in this narrow cell it can travel through its periodic image, by a closed row of displaced atoms or by leaving a part of itself behind, which is no lone defect's route. Such forms, and the hops whose proposed paths do so, were set aside. For Cr as an interstitial, or on a site beside an interstitial Cu atom, at the interface: at its highest point in either direction the two sides have sheared by 0.7 Å, which one defect couldn't do to a wide interface, so that barrier may depend on the cell's width.", "r²SCAN": 1.71, "PBEsol": 1.85, "RPBE": 1.54}, {"member": "coincidence interface of Cu(111) with β-Si3N4(0001)", "r²SCAN": 1.7, "PBEsol": 1.96, "RPBE": 1.53}], "agreement": {"margin": 0.05, "PBEsol against r²SCAN": {"on_each_member's_sign": {"agree": 8, "disagree": 0}, "on_each_pair's_order": {"agree": 19, "disagree": 1, "too_close_to_tell": 8}, "mean_difference": 0.309, "mean_absolute_difference_as_percent_of_the_mean_size": 19.7, "mean_absolute_difference_in_changes_between_members_as_percent_of_their_mean_size": 48.4}, "RPBE against r²SCAN": {"on_each_member's_sign": {"agree": 8, "disagree": 0}, "on_each_pair's_order": {"agree": 21, "disagree": 0, "too_close_to_tell": 7}, "mean_difference": -0.116, "mean_absolute_difference_as_percent_of_the_mean_size": 7.4, "mean_absolute_difference_in_changes_between_members_as_percent_of_their_mean_size": 30.6}}}, {"quantity": "segregation energy of the lowest state, in eV (negative where it's bound)", "methods_and_checks": ["r²SCAN forms and saddles in the DFT code, from a learned potential's search, with the other methods as single points on those structures, scaled to their own lattices. They're at 0 K, with one defect in a small periodic cell. Each activation energy counts from the lowest state in its own cell, so an interface that binds the mover can have a higher one than the crystal and still carry more. H, B, C, N and O were made to travel only as interstitials. Guests weren't tried inside the liner or cap. This sort missed its lab check, of activation energies along wires' interfaces. Differences between liners or caps were off by 0.39 eV, or 128% of their measured size. Real liners and caps are often amorphous, and ours are crystals."], "members": [{"member": "coincidence interface of Cu(111) with N-terminated TiN(111)", "note": "For Cr on a site, at the interface: in its lowest form the two sides have sheared by 0.5 Å, which one defect couldn't do to a wide interface, so its energy depends on the cell's coverage. For Cr in place of Cu, with one Cu vacancy, at the interface: in its lowest form the two sides have sheared by 0.5 Å, which one defect couldn't do to a wide interface, so its energy depends on the cell's coverage.", "r²SCAN": -1.14, "PBEsol": -1.42, "RPBE": -1.3}, {"member": "coincidence interface of Cu(111) with N-terminated WC-type TaN(0001)", "note": "For Cr on a site, at the interface: in its lowest form the two sides have sheared by 0.4 Å, which one defect couldn't do to a wide interface, so its energy depends on the cell's coverage. For Cr in place of Cu, with one Cu vacancy, at the interface: in its lowest form the two sides have sheared by 0.4 Å, which one defect couldn't do to a wide interface, so its energy depends on the cell's coverage.", "r²SCAN": -1.31, "PBEsol": -1.56, "RPBE": -1.4}, {"member": "coincidence interface of Cu(111) with Ru(0001)", "note": "This cell has three times the area of our usual one for this interface, in which a defect can join its own image, so other movers' values in that one aren't strictly comparable.", "r²SCAN": -0.3, "PBEsol": -0.41, "RPBE": -0.33}, {"member": "coincidence interface of Cu(111) with Si-terminated 3C-SiC(111)", "r²SCAN": -0.51, "PBEsol": -0.59, "RPBE": -0.48}, {"member": "coincidence interface of Cu(111) with Ta-terminated WC-type TaN(0001)", "r²SCAN": -0.13, "PBEsol": -0.27, "RPBE": -0.19}, {"member": "coincidence interface of Cu(111) with Ti-terminated TiN(111)", "note": "For Cr as an interstitial, or on a site beside an interstitial Cu atom, at the interface: at its highest point in either direction the two sides have sheared by 0.4 Å, which one defect couldn't do to a wide interface, so that barrier may depend on the cell's width.", "r²SCAN": -0.11, "PBEsol": -0.18, "RPBE": -0.11}, {"member": "coincidence interface of Cu(111) with bcc Ta(110)", "note": "For Cr in place of Cu, with one Cu vacancy, at the interface: at its highest point in either direction the two sides have sheared by 0.5 Å, which one defect couldn't do to a wide interface, so that barrier may depend on the cell's width. For Cr as an interstitial, or on a site beside an interstitial Cu atom, at the interface: in this narrow cell it can travel through its periodic image, by a closed row of displaced atoms or by leaving a part of itself behind, which is no lone defect's route. Such forms, and the hops whose proposed paths do so, were set aside. For Cr as an interstitial, or on a site beside an interstitial Cu atom, at the interface: at its highest point in either direction the two sides have sheared by 0.7 Å, which one defect couldn't do to a wide interface, so that barrier may depend on the cell's width.", "r²SCAN": -0.23, "PBEsol": -0.3, "RPBE": -0.25}, {"member": "coincidence interface of Cu(111) with β-Si3N4(0001)", "r²SCAN": -0.6, "PBEsol": -0.57, "RPBE": -0.59}], "agreement": {"margin": 0.05, "PBEsol against r²SCAN": {"on_each_member's_sign": {"agree": 8, "disagree": 0}, "on_each_pair's_order": {"agree": 25, "disagree": 0, "too_close_to_tell": 3}, "mean_difference": -0.121, "mean_absolute_difference_as_percent_of_the_mean_size": 23.8, "mean_absolute_difference_in_changes_between_members_as_percent_of_their_mean_size": 22.4}, "RPBE against r²SCAN": {"on_each_member's_sign": {"agree": 8, "disagree": 0}, "on_each_pair's_order": {"agree": 27, "disagree": 0, "too_close_to_tell": 1}, "mean_difference": -0.04, "mean_absolute_difference_as_percent_of_the_mean_size": 9.2, "mean_absolute_difference_in_changes_between_members_as_percent_of_their_mean_size": 13.7}}}, {"quantity": "activation energy in the easiest direction less the perfect crystal's, in eV", "methods_and_checks": ["r²SCAN forms and saddles in the DFT code, from a learned potential's search, with the other methods as single points on those structures, scaled to their own lattices. They're at 0 K, with one defect in a small periodic cell. Each activation energy counts from the lowest state in its own cell, so an interface that binds the mover can have a higher one than the crystal and still carry more. H, B, C, N and O were made to travel only as interstitials. Guests weren't tried inside the liner or cap. This sort missed its lab check, of activation energies along wires' interfaces. Differences between liners or caps were off by 0.39 eV, or 128% of their measured size. Real liners and caps are often amorphous, and ours are crystals."], "members": [{"member": "coincidence interface of Cu(111) with N-terminated TiN(111)", "note": "For Cr on a site, at the interface: in its lowest form the two sides have sheared by 0.5 Å, which one defect couldn't do to a wide interface, so its energy depends on the cell's coverage. For Cr in place of Cu, with one Cu vacancy, at the interface: in its lowest form the two sides have sheared by 0.5 Å, which one defect couldn't do to a wide interface, so its energy depends on the cell's coverage.", "r²SCAN": -0.56, "PBEsol": -0.2, "RPBE": -0.35}, {"member": "coincidence interface of Cu(111) with N-terminated WC-type TaN(0001)", "note": "For Cr on a site, at the interface: in its lowest form the two sides have sheared by 0.4 Å, which one defect couldn't do to a wide interface, so its energy depends on the cell's coverage. For Cr in place of Cu, with one Cu vacancy, at the interface: in its lowest form the two sides have sheared by 0.4 Å, which one defect couldn't do to a wide interface, so its energy depends on the cell's coverage.", "r²SCAN": -0.55, "PBEsol": -0.29, "RPBE": -0.32}, {"member": "coincidence interface of Cu(111) with Ru(0001)", "note": "This cell has three times the area of our usual one for this interface, in which a defect can join its own image, so other movers' values in that one aren't strictly comparable.", "r²SCAN": -0.27, "PBEsol": -0.2, "RPBE": -0.13}, {"member": "coincidence interface of Cu(111) with Si-terminated 3C-SiC(111)", "r²SCAN": 0.14, "PBEsol": 0.4, "RPBE": 0.16}, {"member": "coincidence interface of Cu(111) with Ta-terminated WC-type TaN(0001)", "r²SCAN": -0.6, "PBEsol": -0.44, "RPBE": -0.44}, {"member": "coincidence interface of Cu(111) with Ti-terminated TiN(111)", "note": "For Cr as an interstitial, or on a site beside an interstitial Cu atom, at the interface: at its highest point in either direction the two sides have sheared by 0.4 Å, which one defect couldn't do to a wide interface, so that barrier may depend on the cell's width.", "r²SCAN": -0.38, "PBEsol": -0.27, "RPBE": -0.28}, {"member": "coincidence interface of Cu(111) with bcc Ta(110)", "note": "For Cr in place of Cu, with one Cu vacancy, at the interface: at its highest point in either direction the two sides have sheared by 0.5 Å, which one defect couldn't do to a wide interface, so that barrier may depend on the cell's width. For Cr as an interstitial, or on a site beside an interstitial Cu atom, at the interface: in this narrow cell it can travel through its periodic image, by a closed row of displaced atoms or by leaving a part of itself behind, which is no lone defect's route. Such forms, and the hops whose proposed paths do so, were set aside. For Cr as an interstitial, or on a site beside an interstitial Cu atom, at the interface: at its highest point in either direction the two sides have sheared by 0.7 Å, which one defect couldn't do to a wide interface, so that barrier may depend on the cell's width.", "r²SCAN": -0.18, "PBEsol": -0.18, "RPBE": -0.1}, {"member": "coincidence interface of Cu(111) with β-Si3N4(0001)", "r²SCAN": -0.19, "PBEsol": -0.07, "RPBE": -0.11}], "agreement": {"margin": 0.05, "PBEsol against r²SCAN": {"on_each_member's_sign": {"agree": 8, "disagree": 0}, "on_each_pair's_order": {"agree": 19, "disagree": 1, "too_close_to_tell": 8}, "mean_difference": 0.168, "mean_absolute_difference_as_percent_of_the_mean_size": 46.7, "mean_absolute_difference_in_changes_between_members_as_percent_of_their_mean_size": 47.9}, "RPBE against r²SCAN": {"on_each_member's_sign": {"agree": 8, "disagree": 0}, "on_each_pair's_order": {"agree": 21, "disagree": 0, "too_close_to_tell": 7}, "mean_difference": 0.128, "mean_absolute_difference_as_percent_of_the_mean_size": 35.5, "mean_absolute_difference_in_changes_between_members_as_percent_of_their_mean_size": 29.0}}}, {"quantity": "activation energy of that mover's dilute flux in the easiest direction less the perfect crystal's, in eV (with the segregation energy counted)", "methods_and_checks": ["r²SCAN forms and saddles in the DFT code, from a learned potential's search, with the other methods as single points on those structures, scaled to their own lattices. They're at 0 K, with one defect in a small periodic cell. Each activation energy counts from the lowest state in its own cell, so an interface that binds the mover can have a higher one than the crystal and still carry more. H, B, C, N and O were made to travel only as interstitials. Guests weren't tried inside the liner or cap. This sort missed its lab check, of activation energies along wires' interfaces. Differences between liners or caps were off by 0.39 eV, or 128% of their measured size. Real liners and caps are often amorphous, and ours are crystals."], "members": [{"member": "coincidence interface of Cu(111) with N-terminated TiN(111)", "note": "For Cr on a site, at the interface: in its lowest form the two sides have sheared by 0.5 Å, which one defect couldn't do to a wide interface, so its energy depends on the cell's coverage. For Cr in place of Cu, with one Cu vacancy, at the interface: in its lowest form the two sides have sheared by 0.5 Å, which one defect couldn't do to a wide interface, so its energy depends on the cell's coverage.", "r²SCAN": -1.7, "PBEsol": -1.62, "RPBE": -1.65}, {"member": "coincidence interface of Cu(111) with N-terminated WC-type TaN(0001)", "note": "For Cr on a site, at the interface: in its lowest form the two sides have sheared by 0.4 Å, which one defect couldn't do to a wide interface, so its energy depends on the cell's coverage. For Cr in place of Cu, with one Cu vacancy, at the interface: in its lowest form the two sides have sheared by 0.4 Å, which one defect couldn't do to a wide interface, so its energy depends on the cell's coverage.", "r²SCAN": -1.86, "PBEsol": -1.85, "RPBE": -1.72}, {"member": "coincidence interface of Cu(111) with Ru(0001)", "note": "This cell has three times the area of our usual one for this interface, in which a defect can join its own image, so other movers' values in that one aren't strictly comparable.", "r²SCAN": -0.57, "PBEsol": -0.61, "RPBE": -0.45}, {"member": "coincidence interface of Cu(111) with Si-terminated 3C-SiC(111)", "r²SCAN": -0.37, "PBEsol": -0.18, "RPBE": -0.33}, {"member": "coincidence interface of Cu(111) with Ta-terminated WC-type TaN(0001)", "r²SCAN": -0.73, "PBEsol": -0.71, "RPBE": -0.63}, {"member": "coincidence interface of Cu(111) with Ti-terminated TiN(111)", "note": "For Cr as an interstitial, or on a site beside an interstitial Cu atom, at the interface: at its highest point in either direction the two sides have sheared by 0.4 Å, which one defect couldn't do to a wide interface, so that barrier may depend on the cell's width.", "r²SCAN": -0.48, "PBEsol": -0.45, "RPBE": -0.39}, {"member": "coincidence interface of Cu(111) with bcc Ta(110)", "note": "For Cr in place of Cu, with one Cu vacancy, at the interface: at its highest point in either direction the two sides have sheared by 0.5 Å, which one defect couldn't do to a wide interface, so that barrier may depend on the cell's width. For Cr as an interstitial, or on a site beside an interstitial Cu atom, at the interface: in this narrow cell it can travel through its periodic image, by a closed row of displaced atoms or by leaving a part of itself behind, which is no lone defect's route. Such forms, and the hops whose proposed paths do so, were set aside. For Cr as an interstitial, or on a site beside an interstitial Cu atom, at the interface: at its highest point in either direction the two sides have sheared by 0.7 Å, which one defect couldn't do to a wide interface, so that barrier may depend on the cell's width.", "r²SCAN": -0.41, "PBEsol": -0.48, "RPBE": -0.35}, {"member": "coincidence interface of Cu(111) with β-Si3N4(0001)", "r²SCAN": -0.79, "PBEsol": -0.64, "RPBE": -0.7}], "agreement": {"margin": 0.05, "PBEsol against r²SCAN": {"on_each_member's_sign": {"agree": 8, "disagree": 0}, "on_each_pair's_order": {"agree": 24, "disagree": 1, "too_close_to_tell": 3}, "mean_difference": 0.0462, "mean_absolute_difference_as_percent_of_the_mean_size": 8.5, "mean_absolute_difference_in_changes_between_members_as_percent_of_their_mean_size": 16.6}, "RPBE against r²SCAN": {"on_each_member's_sign": {"agree": 8, "disagree": 0}, "on_each_pair's_order": {"agree": 26, "disagree": 0, "too_close_to_tell": 2}, "mean_difference": 0.0863, "mean_absolute_difference_as_percent_of_the_mean_size": 10.0, "mean_absolute_difference_in_changes_between_members_as_percent_of_their_mean_size": 6.5}}}]}